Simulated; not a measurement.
{"material": "amorphous Ge₂₉Ga₁₄Te₅₇", "family": "chalcogenide glasses", "design": {"Ge": 29, "As": 0, "Sb": 0, "Si": 0, "Ga": 14, "chalcogens": {"Te": 100}}, "nominal_atomic_percent": {"Ge": 29, "Ga": 14, "Te": 57.0}, "method": "One small cell of this glass, which a learned potential quenched from the melt. r²SCAN-D3 in the DFT code relaxed the atoms without spin, in a cell whose volume the potential had set, and HSE06 was run on the result. A gap lies between a cell's highest filled and lowest empty levels at Γ. The gap without tail states leaves about four orbitals per hundred atoms out of each band. The formation energy is from the elements' crystals, with no correction. The quench is many orders of magnitude faster than any real melt's, and the glass has no hydrogen or pores, so a deposited film may be denser or lighter. This composition may crystallise or unmix when it is really melted. In tests r²SCAN-D3 lowered the potential's resting cells by 20 to 75 meV/atom, so the potential's structures are approximate.", "check_against_measurements": "None of these values has been checked against measurements.", "atoms_in_the_cell": {"Ga": 10, "Ge": 23, "Te": 45}, "shows_crystalline_order": false, "formation_energy_ev_per_atom": -0.046, "r2scan_gap_ev": 0.509, "r2scan_gap_without_tail_states_ev": 0.985, "hse06_gap_ev": 0.746, "hse06_gap_without_tail_states_ev": 1.305, "relaxation": {"converged": true, "steps": 18, "energy_change_ev": -3.036, "largest_force_left_ev_per_angstrom": 0.058}, "structure_from_the_learned_potential": {"cubic_cell_side_angstrom": 13.648, "positions_angstrom": {"Ga": [[5.986, 4.996, 1.553], [1.485, 1.254, 11.993], [2.067, 8.338, 12.555], [6.676, 7.853, 13.261], [1.813, 5.356, 7.756], [5.335, 3.566, 6.482], [4.406, 7.941, 2.197], [2.647, 4.353, 13.173], [11.487, 6.482, 0.835], [12.466, 4.26, 10.919]], "Ge": [[4.481, 12.028, 11.459], [12.794, 9.796, 1.227], [9.638, 11.297, 6.663], [12.344, 8.557, 6.348], [3.381, 0.361, 5.634], [7.187, 13.516, 1.064], [10.974, 1.141, 12.212], [12.401, 12.563, 5.126], [8.744, 4.152, 12.783], [9.328, 3.211, 1.378], [8.925, 3.843, 8.958], [2.147, 11.852, 9.978], [9.243, 2.569, 4.999], [7.807, 9.782, 9.83], [2.969, 1.123, 8.075], [12.964, 11.185, 12.726], [11.7, 5.08, 7.087], [5.313, 11.503, 3.375], [2.058, 13.207, 3.592], [5.366, 11.617, 7.853], [10.51, 7.922, 4.638], [0.953, 7.748, 5.37], [8.619, 8.095, 8.161]], "Te": [[3.839, 2.733, 4.549], [6.328, 5.283, 12.509], [5.94, 13.128, 5.357], [4.357, 9.331, 13.577], [0.582, 9.782, 10.811], [3.981, 13.078, 1.771], [0.742, 0.535, 9.558], [6.75, 6.27, 8.633], [10.834, 12.147, 11.634], [7.512, 11.048, 2.114], [11.262, 7.367, 8.545], [9.832, 12.954, 4.62], [8.384, 12.167, 8.806], [0.441, 7.49, 0.879], [1.084, 12.861, 13.569], [9.635, 5.35, 5.49], [0.331, 5.029, 5.589], [7.563, 2.201, 7.157], [2.628, 11.344, 7.39], [10.602, 5.881, 11.982], [11.634, 2.938, 8.758], [0.44, 6.115, 9.933], [3.391, 5.395, 1.942], [3.072, 6.207, 11.288], [0.297, 11.07, 3.499], [8.299, 9.146, 5.674], [12.278, 11.053, 7.372], [13.401, 1.314, 5.666], [3.948, 9.462, 4.24], [0.101, 3.295, 13.06], [3.878, 2.183, 12.397], [7.077, 12.665, 12.177], [10.427, 8.715, 1.909], [7.221, 3.079, 2.942], [7.043, 7.343, 2.266], [2.634, 7.807, 7.395], [5.07, 0.202, 9.41], [8.677, 9.148, 12.208], [3.673, 3.671, 8.596], [5.165, 9.76, 10.014], [5.96, 6.042, 5.985], [10.013, 0.683, 1.111], [11.417, 4.389, 2.393], [0.487, 1.581, 3.021], [8.51, 2.13, 11.11]]}}, "structure_relaxed_by_dft": {"cubic_cell_side_angstrom": 13.648, "positions_angstrom": {"Ga": [[6.201, 5.12, 1.453], [1.598, 1.463, 11.994], [2.239, 8.258, 12.459], [6.764, 7.997, 13.218], [1.896, 5.272, 7.594], [5.348, 3.469, 6.259], [4.59, 7.95, 2.255], [2.835, 4.485, 12.992], [11.72, 6.679, 0.891], [12.562, 4.37, 10.864]], "Ge": [[4.726, 12.328, 11.729], [13.3, 10.075, 1.306], [9.528, 11.21, 6.704], [11.77, 7.925, 6.516], [3.211, 0.356, 5.58], [7.332, 13.541, 1.176], [11.058, 1.289, 12.096], [12.56, 12.321, 5.613], [8.898, 4.338, 12.759], [9.5, 3.297, 1.316], [8.823, 4.009, 8.96], [2.331, 11.892, 10.009], [9.304, 2.938, 4.987], [7.525, 9.856, 9.865], [3.022, 0.979, 8.049], [12.783, 11.278, 12.593], [12.078, 5.249, 7.421], [5.308, 11.399, 3.402], [1.986, 12.884, 3.652], [5.207, 11.331, 7.652], [10.107, 7.478, 4.576], [0.498, 7.49, 5.416], [8.107, 8.191, 8.137]], "Te": [[3.806, 2.588, 4.337], [6.463, 5.429, 12.38], [5.761, 13.077, 5.39], [4.463, 9.333, 0.005], [0.71, 9.794, 10.868], [3.68, 12.547, 1.712], [0.816, 0.615, 9.519], [5.988, 6.675, 8.165], [11.148, 12.535, 10.896], [7.612, 11.017, 2.3], [10.559, 7.681, 8.937], [10.083, 12.944, 4.88], [8.236, 12.144, 8.759], [0.666, 7.548, 0.877], [0.616, 13.32, 13.611], [9.393, 5.308, 6.115], [0.382, 4.644, 5.528], [7.657, 2.209, 7.098], [2.423, 11.409, 7.378], [10.811, 6.037, 12.081], [11.374, 2.936, 8.879], [0.202, 6.137, 9.483], [3.629, 5.416, 1.912], [3.391, 6.284, 11.214], [0.531, 10.716, 4.268], [8.149, 9.176, 5.694], [12.004, 10.525, 7.523], [13.616, 1.1, 5.852], [4.183, 9.279, 4.472], [0.28, 3.558, 12.987], [4.035, 2.225, 12.481], [7.326, 12.677, 12.269], [10.867, 9.004, 1.743], [7.237, 3.029, 2.646], [7.27, 7.433, 2.157], [2.47, 7.795, 7.185], [5.183, 0.018, 9.245], [8.751, 9.193, 12.056], [3.746, 3.586, 8.437], [4.958, 9.891, 10.316], [5.766, 5.922, 5.545], [10.055, 0.716, 1.007], [11.368, 4.642, 2.553], [0.073, 0.859, 2.983], [8.499, 2.234, 11.283]]}}, "run_times": ["a learned potential's quench at 0.5 K/ps in LAMMPS, 4 melts to a run, 4 runs (400 atoms): 4,576 to 5,811 s each on 4 vCPUs (AMD EPYC, Intel Xeon).", "a learned potential's quench of 6 small cells in LAMMPS (83 atoms): 187 s on 4 vCPUs (AMD EPYC).", "r²SCAN-D3 relaxation, 6 runs (78 to 83 atoms): 119 to 436 s each on 16 vCPUs (AMD EPYC).", "r²SCAN-D3 single point, 6 runs (78 to 83 atoms): 12 to 15 s each on 16 vCPUs (AMD EPYC, Intel Xeon).", "HSE06 single point, 6 runs (78 to 83 atoms): 28 to 66 s each on 16 vCPUs (AMD EPYC, Intel Xeon)."]}